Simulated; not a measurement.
{"property": "how strain changes a point defect's energies", "host": "silicon", "formula": "Si", "defect": "an interstitial H paired with an interstitial H", "symbol": "H_i–H_i", "method": "Plane-wave PAW DFT, in a supercell of 256 sites with one k-point away from Γ, Gaussian smearing of 0.01 eV and no symmetry, at 0 K and without vibrations, dispersion or spin–orbit coupling. Each charge starts from its own lowest site, structure and spin, which a search of many sites, rebonded shapes and random moves had found in r²SCAN and HSE06, without strain and with an older build. HSE06 relaxed the atoms to 0.005 eV/Å without strain, and to 0.01 at each strain of the series. DD-r²SCAN and r²SCAN each moved the atoms again, without strain. Each method has its own lattice and elastic constants, and its cutoff's middle is 510 eV in HSE06, 570 eV in DD-r²SCAN and 570 eV in r²SCAN. DD-r²SCAN is a dielectric-dependent global hybrid on r²SCAN, whose 8.5% of exact exchange is the inverse of r²SCAN's optical permittivity. G₀W₀ gives only the slope of the host's gap, on r²SCAN's orbitals and lattice and among 6×6×6 k-points, and warned that its gap or screening isn't converged. Each relaxed cell was searched for lower electronic states. A strained one starts from the unstrained structure and magnetic order, so another form may come lower under strain. Dipoles come from the stress less the perfect supercell's, averaged over the defect's own symmetry.", "known_error": "Against measurements, and as a share of their mean size, HSE06 missed the volumes of 12 dopants in Si, Ge, GaAs and diamond by 20% on average, the pressure shifts of 16 levels in Si, Ge, GaAs and InP by 19%, and the traceless dipoles of 6 defects in Si and diamond by 26%, with every clear sign right. Most of those levels' shifts are largely the band's own. No other host was checked, and so no oxide or nitride.", "definitions": "Strain and stress are positive in tension. The conventional cell's a lies along x and its b in the plane of x and y, and tensors are listed as xx, yy, zz, yz, xz and xy. The elastic dipole is minus the formation energy's slope in the strain, with the atoms' chemical potentials fixed. The relaxation volume is that energy's slope in the pressure, where 1 Å³ is 6.24 meV/GPa. It's the crystal's change of volume at a fixed number of sites. An atom's listed neighbours are only its nearest, and may leave out bonds that are over about a tenth longer. Under biaxial strain the crystal is a film on the named plane with a free face, and under uniaxial stress a bar along the named direction with free sides, both by linear elasticity. Slopes are for the printed orientation under each equivalent plane or direction. The series takes at each sign the one that lowers the energy most, as if the defect could turn.", "notes": [], "host_crystal": {"space_group": "Fd-3m", "a_b_c_Å": {"HSE06": [5.439, 5.439, 5.439], "DD-r²SCAN": [5.438, 5.438, 5.438], "r²SCAN": [5.444, 5.444, 5.444]}, "volume_per_atom_Å3": {"HSE06": 20.11, "DD-r²SCAN": 20.1, "r²SCAN": 20.17}, "bulk_modulus_GPa": {"HSE06": 98, "DD-r²SCAN": 99, "r²SCAN": 97}, "elastic_constants_in_HSE06_GPa": {"C11": 169, "C12": 63, "C44": 81}, "band_gap_eV": {"HSE06": 1.14, "DD-r²SCAN": 1.13, "r²SCAN": 0.77}, "gap_under_pressure_meV_per_GPa": {"HSE06": -17.8, "DD-r²SCAN": -17.0, "r²SCAN": -17.7, "G₀W₀": -15.4}}, "states": [{"charge": 0, "net_spin_μB": 0, "structure_in_HSE06": {"point_group_within_0.04_Å": "-42m", "in_words": "One H lies between the sites, with 1 H at 0.77 Å, 2 Si at 2.20 Å, 1 Si at 2.35 Å and 2 Si at 2.63 Å. A second has the same distances.", "nearest_atoms_Å": ["H 0.38 0.00 0.00", "H -0.38 0.00 0.00", "Si 1.38 -1.39 1.39", "Si -1.38 1.39 1.39", "Si -1.38 -1.39 -1.39", "Si 1.38 1.39 -1.39", "Si 2.74 0.00 0.00", "Si -2.74 0.00 0.00"]}, "Bader_charges_and_volumes_in_HSE06": "H -0.07 e and 3.8 Å³; H -0.07 e and 3.8 Å³", "elastic_dipole_eV": {"HSE06": [2.7, 3.1, 3.1, 0.0, 0.0, 0.0], "DD-r²SCAN": [2.8, 3.3, 3.3, 0.0, 0.0, 0.0], "r²SCAN": [2.7, 3.2, 3.2, 0.0, 0.0, 0.0]}, "relaxation_volume_Å3": {"HSE06": 4.8, "DD-r²SCAN": 5.0, "r²SCAN": 5.1}, "slopes_of_the_formation_energy": {"meV_per_%_of_biaxial_strain": {"(0 0 1), (0 1 0)": {"HSE06": -35, "DD-r²SCAN": -37, "r²SCAN": -36}, "(1 0 0)": {"HSE06": -41, "DD-r²SCAN": -45, "r²SCAN": -45}}, "meV_per_%_of_strain_under_uniaxial_stress": {"[1 1 0], [1 -1 0], [1 0 -1], [1 0 1]": {"HSE06": -16, "DD-r²SCAN": -17, "r²SCAN": -17}, "[0 1 1], [0 1 -1]": {"HSE06": -19, "DD-r²SCAN": -21, "r²SCAN": -21}}}}], "agreement_of_the_methods": "Each of the defect's volumes and slopes has 3 methods. Of the 5 that aren't close to zero, they agree on every sign, and their range is a median 5% of the largest size.", "series_in_HSE06": {"hydrostatic_pressure": {"volume_change_%": [-1.5, 0.0, 1.5], "pressure_GPa": [1.52, 0.0, -1.42], "band_gap_eV": [1.109, 1.136, 1.162], "charge_0": {"change_in_formation_energy_meV": [45, 0, -44], "mean_distance_from_H_to_its_1_nearest_H_Å": [0.765, 0.765, 0.764]}}, "biaxial_strain_on_(0 0 1)_unless_another_is_named": {"strain_%": [-2.0, -1.0, 0.0, 1.0, 2.0], "stress_GPa": [-3.92, -1.9, 0.0, 1.8, 3.49], "volume_change_per_unit_strain": 1.26, "band_gap_eV": [0.89, 1.015, 1.136, 0.965, 0.8], "charge_0": {"plane": ["(0 0 1)", "(0 0 1)", null, "(1 0 0)", "(1 0 0)"], "change_in_formation_energy_meV": [74, 36, 0, -40, -77], "mean_distance_from_H_to_its_1_nearest_H_Å": [0.767, 0.766, 0.765, 0.765, 0.766]}}, "uniaxial_stress_along_[1 1 0]_unless_another_is_named": {"strain_%": [-1.0, 0.0, 1.0], "stress_GPa": [-1.76, 0.0, 1.7], "volume_change_per_unit_strain": 0.59, "band_gap_eV": [1.027, 1.136, 1.048], "charge_0": {"direction": ["[1 1 0]", null, "[0 1 1]"], "change_in_formation_energy_meV": [16, 0, -19], "mean_distance_from_H_to_its_1_nearest_H_Å": [0.765, 0.765, 0.765]}}}, "run_times": ["HSE06 relaxation and search for lower states of the perfect supercell, in the DFT code (256 atoms): 48 s on one H200.", "HSE06 relaxation and search for lower states, in the DFT code (258 atoms): 60 s on one H100.", "HSE06 relaxations and searches for lower states under strain of the perfect supercell, in the DFT code, 5 runs (256 atoms): 83 to 147 s each on one H200.", "HSE06 relaxations and searches for lower states under strain, in the DFT code (258 atoms): 334 s on one H200.", "DD-r²SCAN relaxation and search for lower states of the perfect supercell, in the DFT code (256 atoms): 62 s on one H200.", "DD-r²SCAN relaxation and search for lower states, in the DFT code (258 atoms): 75 s on one H200.", "r²SCAN relaxation and search for lower states of the perfect supercell, in the DFT code (256 atoms): 229 s on 16 vCPUs (AMD EPYC).", "r²SCAN relaxation and search for lower states, in the DFT code (258 atoms): 142 s on 16 vCPUs (AMD EPYC)."]}